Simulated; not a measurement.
{"formula": "Sr2SiSe2S2", "space_group": "P2_1/m", "property": "effective masses", "method": {"name": "r²SCAN+rVV10 without spin–orbit coupling or phonons, as the bare bands' conductivity masses, averaged over each edge's carriers at 300 K", "program": "The DFT code and BoltzTraP2 26.3.1", "known_error": "In our tests against HSE06 with spin–orbit coupling, r²SCAN's mean masses were 8% off for the electrons of 12 semiconductors and 13% off for the holes of nine, which were mostly too light."}, "notes": ["A carrier's mass is the harmonic mean over directions.", "The distance to the next band is the least at one k-point, among the states within 0.1 eV of the edge.", "Coordinates of k are in the reciprocal axes of the conventional cell.", "The remaining notes are on the crystal's structure and ground state.", "The gap in r²SCAN+rVV10 is typically 20 to 30% too narrow, by our tests."], "values": {"electron_mass_mₑ": 0.66, "electron_masses_by_direction_mₑ": {"at 8° from c": 0.32, "at 8° from the normal to the bc plane": 1.1, "along b": 1.7}, "electron_density_of_states_mass_mₑ": 0.83, "effective_density_of_conduction_states_at_300_K_per_cm3": 1.9e+19, "conduction_bottom_at": "zone-boundary point k = (0.5, 0, 0)", "distance_to_the_next_conduction_band_eV": 0.31, "hole_mass_mₑ": 0.81, "hole_masses_by_direction_mₑ": {"along b": 0.41, "at 7° from the normal to the ab plane": 1.3, "at 7° from a": 2.1}, "hole_density_of_states_mass_mₑ": 0.94, "effective_density_of_valence_states_at_300_K_per_cm3": 2.3e+19, "valence_top_at": "Γ", "distance_to_the_next_valence_band_eV": 0.45}, "structure": {"cell": {"a": 6.773, "b": 6.647, "c": 8.355, "beta": 108.03}, "sites": [["Sr", "2e", 0.219, 0.25, 0.0514], ["Sr", "2e", 0.2517, 0.25, 0.5631], ["Si", "2e", 0.7838, 0.25, 0.2013], ["Se", "2e", 0.591, 0.25, 0.3802], ["Se", "2e", 0.6127, 0.25, 0.9221], ["S", "4f", 0.0112, 0.5011, 0.7425]], "relaxed_in": "r²SCAN+rVV10", "starting_structure": "a guess, made by putting other elements into another crystal's structure, and relaxing or resizing it with learned potentials"}, "ground_state": {"method": "r²SCAN+rVV10", "program": "dft", "energy_above_hull_meV_per_atom": 0, "magnetic_order": "none"}, "run_times": {"this_property": ["r²SCAN+rVV10 single point with band energies, 6 runs (14 atoms, 24 k-points): from 10 s (bands at 53 k-points) to 20 s (bands at 320 k-points) on 16 vCPUs (AMD EPYC), summing to 95 s.", "BoltzTraP2, band interpolation and Boltzmann transport (14 atoms, 4 bands, 657 irreducible k-points): 25 s on 4 vCPUs (Intel Xeon).", "Together these used 27 vCPU-minutes."]}}